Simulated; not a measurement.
{"formula": "BaTiPt", "space_group": "P4/nmm", "property": "Bader charges", "method": {"name": "r²SCAN, with Bader's analysis of the density", "program": "our DFT code", "known_error": "In our tests on over 100 crystals, our DFT code's and VASP's mean charges of an element differed by 0.01 e in the median, and by about 0.3 e at most, in perchlorates, where our DFT code's match a calculation with all the electrons."}, "notes": ["A Bader charge is not an oxidation state: in a salt it's usually smaller, and in an alloy it also counts how the atoms share the space.", "Our own script averages the atoms' charges, and gives any maximum of the density on a bond between two like atoms of a non-metal or metalloid to those atoms.", "Electrons between the atoms, as in an electride, count as an atom's unless the density has a maximum there.", "The values leave out spin–orbit coupling."], "values": {"mean_charges_e": {"Ba": 1.05, "Ti": 1.33, "Pt": -2.38}, "mean_basin_volumes_Å3": {"Ba": 30.8, "Ti": 12.0, "Pt": 36.8}}, "structure": {"origin_choice": 2, "cell": {"a": 4.555, "c": 7.665}, "sites": [["Ba", "2c", 0.25, 0.25, 0.3531], ["Ti", "2a", 0.75, 0.25, 0], ["Pt", "2c", 0.25, 0.25, 0.8437]], "relaxed_in": "r²SCAN", "starting_structure": "a guess, made by putting other elements into a known structure and scaling its cell"}, "ground_state": {"method": "r²SCAN", "program": "our DFT code", "energy_above_hull_meV_per_atom": 113, "magnetic_order": "none"}, "run_times": {"this_property": ["Our DFT code, r²SCAN single point with Bader charges (6 atoms, 576 k-points): 18 s on 4 vCPUs (AMD EPYC)."]}}